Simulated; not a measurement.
{"subject": "Diffusion of N along the coincidence interface of Cu(111) with bcc Ta(110)", "series": ["Solutes and the host's own atoms diffusing along the coincidence interface of Cu(111) with bcc Ta(110), in which the moving element changes", "Diffusion of N along interfaces of Cu (fcc), in which the liner or cap changes"], "method": "Plane-wave PAW r²SCAN, at a cutoff of 510 eV, with no spin–orbit coupling, zero-point energy, tunnelling or entropy. The periodic cell has 138 sites and one defect, 8.8 Å from its images. Its size is fixed, as are the atoms at its second interface, 14.7 Å away through the Cu and 9.3 Å on the other side. The perfect crystal's cell has 108 sites, and meshes that are about as dense. A learned potential proposed the defect's forms and the hops between them, some of several atoms at once, from 4.5 Å into the Cu, where heights are negative, to 1.0 Å beyond the interface. The guest wasn't tried on the sites of the Ta or inside that, where it may lie lower. An optimiser of ours then relaxed on r²SCAN's forces the forms that might be lowest, and the forms and saddles of the lowest routes, aiming at 0.03 eV/Å, on 5 k-points and with a Gaussian smearing of 0.25 eV. Those runs had no spin. Hops in which atoms pass from site to site in a ring round the cell were left out. Each relaxed hop was traced from end to end, in steps that move no atom by more than about 1 Å, so a short one may have no points but its ends and its top. No frequencies were calculated. Each energy is a single point on 31 k-points, with a search for lower electronic states, extrapolated from a smearing of 0.15 eV. There the program solves a few k-points and interpolates to the rest, and the search's trials take a coarser mesh. The other methods are such single points on r²SCAN's deciding structures, on 31 k-points, scaled to their own volume of Cu: PBEsol (480 eV, lengths × 0.9964) and RPBE (480 eV, lengths × 1.0269). Lengths, charges and moments are r²SCAN's. A route is a chain of hops that carries N on without end, at least partly along the named direction, and its migration barrier is its highest point over that defect's lowest form. Each activation energy counts from the lowest state in its own cell, so where the interface binds the mover it can have a higher one than the crystal and still carry more. An activation energy adds the cost of forming that defect from the lowest state of N in the same cell, with the host's atoms taken from or given to the perfect crystal. N was made to travel only as an interstitial.", "known_errors": "In random cases without a gap, a second search, twice as hard and on another potential, changed the easiest direction's value by 0.03 eV on average (2% of the mean value), and by over 0.1 eV in 4 of 32, and the other direction's by 0.02 eV on average (1% of the mean value), and by over 0.1 eV in 3 of 32. In tests, mostly of metals' grain boundaries, a new search in a cell of about twice the area changed the easiest direction's value by 0.15 eV on average (8% of the mean value), and by over 0.1 eV in 7 of 12, and the other direction's by 0.13 eV on average (6% of the mean value), and by over 0.1 eV in 3 of 11. One ordered boundary or interface at 0 K isn't a real one, which is more disordered and has many routes.", "lab_check": "This sort missed its lab check, of activation energies along wires' interfaces. Differences between liners or caps were off by 0.39 eV, or 128% of their measured size. Real liners and caps are often amorphous, and ours are crystals.", "clean_interface": {"method": "r²SCAN", "surface_cells_of_wire_and_partner": [14, 10], "angle_between_their_shortest_lattice_vectors_deg": 10.2, "wire_strain_percent": 0, "partner_principal_strains_percent": [3.1, -2.7], "wire_thickness_A": 14.7, "partner_thickness_A": 9.2, "wire_atoms_in_a_full_layer": 14, "wire_atoms_added_at_the_interface": 0, "wires_outer_layers": [{"atoms": 14, "spacing_from_the_partners_first_layer_A": 2.31}], "pairs_across_the_interface": {"Cu-Ta": {"shortest_A": 2.53, "within_3.62_A": {"pairs_per_nm2": 58.1, "mean_A": 2.99}}}, "work_of_separation_J_m2": 3.49, "work_of_parting_one_layer_within_the_wire_J_m2": 3.08, "found_by": "learned potentials' searches over translations and the number of the wire's atoms, with the lowest forms relaxed in r²SCAN. The orientation and termination were chosen, and the interface was kept sharp."}, "doubts": ["Some of these results are doubtful; see the notes after them."], "in_the_perfect_crystal": [{"defect": "N on a site", "searched": {"PET-MAD": {"starts": 5, "forms": 1}, "r²SCAN": {"forms": 1}}, "forms": [{"form": "A", "N": {"neighbours_A": {"Cu": [1.88, 1.89, 1.89, 1.89, 1.98]}, "next_atom_beyond_those_A": 3.03, "Voronoi_volume_A3": 9.6, "from_the_nearest_Cu_site_A": 1.63, "Bader_charge_e": -1.16}, "over_the_lowest_form_eV": {"r²SCAN": 0.0}}], "lowest_form_over_the_lowest_state_of_N_here_eV": {"r²SCAN": 0.8, "PBEsol": 0.87, "RPBE": 0.69}}, {"defect": "N as an interstitial", "searched": {"PET-MAD": {"starts": 23, "forms": 2, "paths": 8}, "r²SCAN": {"forms": 2, "paths": 1, "further_tops_looked_at": 3}}, "forms": [{"form": "A", "N": {"neighbours_A": {"Cu": [1.91, 1.91, 1.91, 1.91, 1.91, 1.92]}, "next_atom_beyond_those_A": 3.14, "Voronoi_volume_A3": 7.0, "Bader_charge_e": -1.26}, "over_the_lowest_form_eV": {"r²SCAN": 0.0}}, {"form": "B", "N": {"neighbours_A": {"Cu": [1.81, 1.81, 1.81, 1.82]}, "next_atom_beyond_those_A": 2.98, "Voronoi_volume_A3": 8.7, "Bader_charge_e": -1.09}, "over_the_lowest_form_eV": {"r²SCAN": 1.08}}], "lowest_form_over_the_lowest_state_of_N_here_eV": {"r²SCAN": 0.0, "PBEsol": 0.0, "RPBE": 0.0}, "main_hops": [{"hop": 1, "between_forms": ["A", "B"], "atoms_that_move_A": [["N", 1.55]], "N_at_the_top": {"neighbours_A": {"Cu": [1.81, 1.81, 1.81, 1.82]}, "next_atom_beyond_those_A": 2.98, "Voronoi_volume_A3": 8.7, "Bader_charge_e": -1.09}, "top": "Its higher end, as no barrier was found between the two.", "top_over_its_two_ends_eV": {"r²SCAN": [1.08, 0.0]}, "top_over_the_lowest_form_eV": {"r²SCAN": 1.08}}], "lowest_route_in_any_direction": {"hops_in_a_repeat": 2, "repeat_A": 2.53, "highest_hop": 1, "migration_barrier_eV": {"r²SCAN": 1.08, "PBEsol": 1.08, "RPBE": 0.86}}}], "at_the_interface": [{"defect": "N on a site", "searched": {"PET-MAD": {"starts": 44, "forms": 22}, "r²SCAN": {"forms": 3}}, "forms": [{"form": "A", "N": {"height_A": 1.2, "neighbours_A": {"Ta": [2.02, 2.03, 2.16, 2.19, 2.21], "Cu": [2.53]}, "next_atom_beyond_those_A": 3.29, "Voronoi_volume_A3": 10.5, "from_the_nearest_Cu_site_A": 2.42, "Bader_charge_e": -1.75}, "over_the_lowest_form_eV": {"r²SCAN": 0.0}}], "lowest_form_over_the_lowest_state_of_N_here_eV": {"r²SCAN": 0.53, "PBEsol": 0.61, "RPBE": 0.6}}, {"defect": "N as an interstitial", "searched": {"PET-MAD": {"starts": 210, "forms": 58, "paths": 258}, "r²SCAN": {"forms": 10, "paths": 10, "further_tops_looked_at": 25}}, "forms": [{"form": "A", "N": {"height_A": 1.31, "neighbours_A": {"Ta": [2.03, 2.03, 2.11, 2.18, 2.2]}, "next_atom_beyond_those_A": 2.79, "Voronoi_volume_A3": 10.7, "Bader_charge_e": -1.74}, "over_the_lowest_form_eV": {"r²SCAN": 0.0}}, {"form": "B", "N": {"height_A": 1.31, "neighbours_A": {"Ta": [2.03, 2.03, 2.11, 2.19, 2.2]}, "next_atom_beyond_those_A": 2.8, "Voronoi_volume_A3": 10.8, "Bader_charge_e": -1.74}, "over_the_lowest_form_eV": {"r²SCAN": 0.01}}, {"form": "C", "N": {"height_A": 1.32, "neighbours_A": {"Ta": [2.03, 2.03, 2.1, 2.18, 2.21]}, "next_atom_beyond_those_A": 2.9, "Voronoi_volume_A3": 10.8, "Bader_charge_e": -1.74}, "over_the_lowest_form_eV": {"r²SCAN": 0.03}}, {"form": "D", "N": {"height_A": 1.31, "neighbours_A": {"Ta": [2.02, 2.03, 2.12, 2.18, 2.18]}, "next_atom_beyond_those_A": 2.71, "Voronoi_volume_A3": 10.6, "Bader_charge_e": -1.74}, "over_the_lowest_form_eV": {"r²SCAN": 0.16}}, {"form": "E", "N": {"height_A": 1.33, "neighbours_A": {"Ta": [2.02, 2.02, 2.1, 2.18, 2.19]}, "next_atom_beyond_those_A": 3.02, "Voronoi_volume_A3": 10.7, "Bader_charge_e": -1.74}, "over_the_lowest_form_eV": {"r²SCAN": 0.25}}, {"form": "F", "N": {"height_A": 1.33, "neighbours_A": {"Ta": [2.02, 2.02, 2.1, 2.18, 2.19]}, "next_atom_beyond_those_A": 3.02, "Voronoi_volume_A3": 10.7, "Bader_charge_e": -1.74}, "over_the_lowest_form_eV": {"r²SCAN": 0.26}}], "lowest_form_over_the_lowest_state_of_N_here_eV": {"r²SCAN": 0.0, "PBEsol": 0.0, "RPBE": 0.0}, "main_hops": [{"hop": 1, "between_forms": ["C", "D"], "atoms_that_move_A": [["N", 2.79]], "N_at_the_top": {"height_A": 1.87, "neighbours_A": {"Ta": [1.93, 1.94, 2.12, 2.19]}, "next_atom_beyond_those_A": 2.85, "Voronoi_volume_A3": 11.9, "Bader_charge_e": -1.66}, "top_over_its_two_ends_eV": {"r²SCAN": [1.33, 1.21]}, "top_over_the_lowest_form_eV": {"r²SCAN": 1.37}}, {"hop": 2, "between_forms": ["C", "E"], "atoms_that_move_A": [["N", 2.79]], "N_at_the_top": {"height_A": 1.85, "neighbours_A": {"Ta": [1.93, 1.93, 2.15, 2.17]}, "next_atom_beyond_those_A": 2.78, "Voronoi_volume_A3": 11.6, "Bader_charge_e": -1.65}, "top_over_its_two_ends_eV": {"r²SCAN": [1.36, 1.15]}, "top_over_the_lowest_form_eV": {"r²SCAN": 1.39}}, {"hop": 3, "between_forms": ["B", "D"], "atoms_that_move_A": [["N", 2.77]], "N_at_the_top": {"height_A": 1.88, "neighbours_A": {"Ta": [1.93, 1.93, 2.09, 2.17]}, "next_atom_beyond_those_A": 2.91, "Voronoi_volume_A3": 11.9, "Bader_charge_e": -1.66}, "top_over_its_two_ends_eV": {"r²SCAN": [1.38, 1.24]}, "top_over_the_lowest_form_eV": {"r²SCAN": 1.39}}, {"hop": 4, "between_forms": ["E", "F"], "atoms_that_move_A": [["N", 4.36], ["Cu", 0.84], ["Cu", 0.84]], "N_at_the_top": {"height_A": 2.71, "neighbours_A": {"Ta": [1.97, 2.02, 2.03, 2.06]}, "next_atom_beyond_those_A": 2.82, "Voronoi_volume_A3": 11.1, "Bader_charge_e": -1.69}, "top_over_its_two_ends_eV": {"r²SCAN": [1.2, 1.18]}, "top_over_the_lowest_form_eV": {"r²SCAN": 1.44}}], "lowest_route_along_[-101]": {"hops_in_a_repeat": 6, "repeat_A": {"[-101]": 7.58, "[1-21]": 4.38}, "highest_hop": 4, "migration_barrier_eV": {"r²SCAN": 1.44, "PBEsol": 1.47, "RPBE": 1.37}}, "lowest_route_along_[1-21]": {"hops_in_a_repeat": 6, "repeat_A": {"[-101]": 7.58, "[1-21]": 4.38}, "highest_hop": 4, "migration_barrier_eV": {"r²SCAN": 1.44, "PBEsol": 1.47, "RPBE": 1.37}}}], "result": {"in the perfect crystal": {"carried_in_r²SCAN_by": "N as an interstitial", "activation_energy_eV": {"r²SCAN": 1.08, "PBEsol": 1.08, "RPBE": 0.86}}, "along [-101]": {"carried_in_r²SCAN_by": "N as an interstitial", "activation_energy_eV": {"r²SCAN": 1.44, "PBEsol": 1.47, "RPBE": 1.37}}, "along [1-21]": {"carried_in_r²SCAN_by": "N as an interstitial", "activation_energy_eV": {"r²SCAN": 1.44, "PBEsol": 1.47, "RPBE": 1.37}}, "segregation_energy_eV_negative_if_bound": {"r²SCAN": -4.5, "PBEsol": -4.44, "RPBE": -4.37}, "easiest_top_over_the_lowest_state_in_the_perfect_crystal_eV": {"r²SCAN": -3.05, "PBEsol": -2.96, "RPBE": -3.0}, "easiest_direction_less_the_perfect_crystal_eV": {"r²SCAN": 0.37, "PBEsol": 0.39, "RPBE": 0.51}, "agreement": "The methods agree on the sign. In r²SCAN, PBEsol and RPBE the activation energy is higher along the interface. They span 0.14 eV, or 27% of the largest.", "with_the_segregation_energy_counted": {"about": "That difference plus the segregation energy is the change in the activation energy of the flux of N, while it's dilute and in equilibrium with the perfect crystal. A strongly bound one soon fills its sites, and then gains less.", "easiest_direction_less_the_perfect_crystal_eV": {"r²SCAN": -4.13, "PBEsol": -4.04, "RPBE": -3.86}, "agreement": "The methods agree on the sign. In r²SCAN, PBEsol and RPBE that flux has a lower activation energy along the interface. They span 0.27 eV, or 7% of the largest."}, "log10_rates": {"about": "The common logarithm of (kT/h) exp(−E/kT), per second, with that activation energy as E. The prefactor is assumed, and entropies and correlation are left out, so it may be off by a few powers of ten.", "at_100_C": {"easiest direction": {"r²SCAN": -6.6, "PBEsol": -7.0, "RPBE": -5.6, "spread": 1.4}, "perfect crystal": {"r²SCAN": -1.7, "PBEsol": -1.7, "RPBE": 1.3, "spread": 3.0}}, "at_400_C": {"easiest direction": {"r²SCAN": 2.4, "PBEsol": 2.1, "RPBE": 2.9, "spread": 0.8}, "perfect crystal": {"r²SCAN": 5.1, "PBEsol": 5.1, "RPBE": 6.7, "spread": 1.6}}}}, "structures": {"of": "N as an interstitial, at the interface, relaxed in r²SCAN", "cell_A": [[7.5846, 4.379, 0.0], [-2.5282, 8.7579, 0.0], [0.9129, 1.7468, 23.9855]], "interface_at_z_A": 11.99, "symbols": "Cu Cu Cu Cu Cu Cu Cu Cu Cu Cu Cu Cu Cu Cu Ta Ta Ta Ta Ta Ta Ta Ta Ta Ta Cu Cu Cu Cu Cu Cu Cu Cu Cu Cu Cu Cu Cu Cu Cu Cu Cu Cu Cu Cu Cu Cu Cu Cu Cu Cu Cu Cu Cu Cu Cu Cu Cu Cu Cu Cu Cu Cu Cu Cu Cu Cu Cu Cu Cu Cu Cu Cu Cu Cu Cu Cu Cu Cu Cu Cu Cu Cu Cu Cu Cu Cu Cu Cu Cu Cu Cu Cu Cu Cu Cu Cu Cu Cu Cu Cu Cu Cu Cu Cu Cu Cu Cu Cu Ta Ta Ta Ta Ta Ta Ta Ta Ta Ta Ta Ta Ta Ta Ta Ta Ta Ta Ta Ta Ta Ta Ta Ta Ta Ta Ta Ta Ta Ta N", "lowest_form_A": [[4.9, 8.84, 22.41], [6.29, 11.15, 22.4], [5.03, 13.2, 22.3], [6.22, 6.82, 22.32], [1.11, 6.77, 22.62], [0.08, 9.01, 22.3], [1.11, 2.26, 22.24], [7.39, 9.02, 22.46], [2.48, 8.84, 22.6], [1.38, 11.19, 22.22], [2.27, 4.45, 22.22], [3.82, 10.99, 22.42], [5.09, 4.63, 22.24], [3.55, 6.62, 22.31], [3.62, 4.77, 20.0], [0.04, 10.9, 20.0], [2.33, 9.19, 20.1], [1.36, 6.51, 20.11], [0.34, 3.87, 20.05], [6.9, 5.65, 20.02], [3.34, 11.82, 20.03], [-0.98, 8.27, 20.04], [5.62, 10.02, 20.08], [4.63, 7.39, 20.05], [5.35, 6.43, 0.5], [-0.99, 4.25, 0.6], [5.4, 10.85, 0.44], [6.63, 4.25, 0.39], [1.56, 4.22, 0.5], [0.29, 6.47, 0.6], [-0.92, 8.68, 0.36], [0.29, 2.05, 0.41], [2.84, 6.39, 0.55], [1.58, 8.66, 0.5], [2.85, 2.1, 0.33], [4.12, 8.61, 0.51], [2.85, 10.82, 0.41], [4.11, 4.26, 0.4], [6.69, 5.72, 2.5], [0.35, 3.52, 2.55], [-0.94, 5.72, 2.6], [5.43, 12.3, 2.47], [2.9, 3.53, 2.48], [1.6, 5.7, 2.59], [0.34, 7.93, 2.56], [1.64, 1.36, 2.45], [4.14, 5.7, 2.55], [2.86, 7.9, 2.56], [1.62, 10.12, 2.49], [5.38, 7.89, 2.59], [4.14, 10.1, 2.51], [5.43, 3.54, 2.47], [1.62, 7.17, 4.63], [2.91, 9.36, 4.59], [4.2, 2.82, 4.54], [2.91, 4.99, 4.59], [5.41, 9.36, 4.64], [4.19, 11.56, 4.54], [5.46, 5.0, 4.55], [4.15, 7.17, 4.63], [-0.89, 7.18, 4.62], [0.42, 0.63, 4.52], [6.7, 7.18, 4.6], [0.4, 9.39, 4.57], [1.67, 2.81, 4.55], [0.36, 4.99, 4.63], [2.92, 6.44, 6.7], [4.18, 8.62, 6.71], [2.96, 10.82, 6.6], [4.22, 4.28, 6.6], [6.71, 8.64, 6.7], [5.46, 10.82, 6.68], [6.78, 4.28, 6.56], [5.46, 6.46, 6.65], [0.39, 6.45, 6.71], [-0.83, 8.65, 6.64], [0.44, 2.1, 6.59], [1.68, 8.62, 6.66], [2.97, 2.09, 6.6], [1.67, 4.28, 6.64], [4.24, 5.75, 8.72], [5.51, 7.91, 8.8], [4.21, 10.04, 8.75], [3.02, 12.31, 8.55], [0.46, 3.55, 8.7], [-0.84, 5.73, 8.8], [5.51, 12.29, 8.67], [6.82, 5.75, 8.59], [1.7, 5.71, 8.8], [0.44, 7.92, 8.76], [1.72, 1.39, 8.66], [2.96, 7.87, 8.83], [1.71, 10.09, 8.64], [2.97, 3.59, 8.63], [5.65, 5.0, 10.58], [6.92, 7.11, 10.76], [5.53, 9.44, 10.96], [4.21, 11.51, 10.68], [1.85, 2.9, 10.8], [0.44, 4.92, 10.85], [-0.83, 7.26, 10.84], [5.53, 13.73, 10.72], [3.17, 5.07, 10.93], [1.62, 7.09, 10.93], [0.4, 9.51, 10.74], [4.4, 7.24, 10.99], [2.81, 9.29, 10.88], [1.8, 11.64, 10.5], [6.16, 7.83, 13.14], [5.18, 5.11, 13.08], [5.23, 12.31, 13.04], [3.96, 9.7, 13.16], [2.98, 6.97, 13.19], [1.88, 4.41, 13.14], [0.93, 1.8, 13.08], [1.36, 11.23, 12.96], [0.65, 8.57, 13.14], [-0.38, 6.0, 13.16], [0.27, 3.9, 15.45], [6.88, 5.66, 15.4], [-0.95, 8.27, 15.48], [5.59, 10.02, 15.48], [4.59, 7.4, 15.44], [3.57, 4.77, 15.43], [0.02, 10.89, 15.44], [3.32, 11.78, 15.41], [2.3, 9.14, 15.46], [1.32, 6.52, 15.48], [1.95, 4.35, 17.75], [0.94, 1.71, 17.73], [0.69, 8.7, 17.78], [-0.33, 6.07, 17.81], [6.23, 7.83, 17.76], [5.24, 5.2, 17.73], [1.68, 11.34, 17.74], [5.0, 12.22, 17.76], [3.96, 9.61, 17.79], [2.97, 6.97, 17.79], [3.29, 11.77, 13.3]], "top_of_the_easiest_route_A": [[4.9, 8.84, 22.41], [6.29, 11.15, 22.4], [5.03, 13.2, 22.3], [6.22, 6.82, 22.32], [1.11, 6.77, 22.62], [0.08, 9.01, 22.3], [1.11, 2.26, 22.24], [7.39, 9.02, 22.46], [2.48, 8.84, 22.6], [1.38, 11.19, 22.22], [2.27, 4.45, 22.22], [3.82, 10.99, 22.42], [5.09, 4.63, 22.24], [3.55, 6.62, 22.31], [3.62, 4.77, 20.0], [0.04, 10.9, 20.0], [2.33, 9.19, 20.1], [1.36, 6.51, 20.11], [0.34, 3.87, 20.05], [6.9, 5.65, 20.02], [3.34, 11.82, 20.03], [-0.98, 8.27, 20.04], [5.62, 10.02, 20.08], [4.63, 7.39, 20.05], [5.32, 6.42, 0.5], [-1.01, 4.24, 0.58], [5.37, 10.84, 0.44], [6.6, 4.24, 0.38], [1.54, 4.21, 0.49], [0.26, 6.46, 0.59], [-0.96, 8.68, 0.36], [0.27, 2.05, 0.4], [2.82, 6.38, 0.55], [1.55, 8.65, 0.5], [2.82, 2.09, 0.33], [4.09, 8.6, 0.5], [2.82, 10.82, 0.41], [4.08, 4.25, 0.39], [6.64, 5.7, 2.49], [0.3, 3.5, 2.54], [-1.0, 5.71, 2.59], [5.37, 12.29, 2.47], [2.85, 3.52, 2.48], [1.54, 5.69, 2.57], [0.28, 7.92, 2.56], [1.58, 1.35, 2.45], [4.09, 5.69, 2.54], [2.8, 7.89, 2.55], [1.56, 10.11, 2.49], [5.33, 7.88, 2.58], [4.08, 10.09, 2.51], [5.37, 3.52, 2.47], [1.54, 7.16, 4.62], [2.82, 9.35, 4.58], [4.12, 2.8, 4.54], [2.83, 4.98, 4.58], [5.33, 9.34, 4.62], [4.11, 11.54, 4.54], [5.38, 4.98, 4.54], [4.07, 7.16, 4.61], [-0.97, 7.16, 4.61], [0.34, 0.61, 4.53], [6.62, 7.16, 4.58], [0.31, 9.37, 4.57], [1.59, 2.8, 4.54], [0.28, 4.97, 4.61], [2.82, 6.43, 6.68], [4.08, 8.6, 6.71], [2.86, 10.8, 6.6], [4.13, 4.26, 6.58], [6.61, 8.62, 6.66], [5.35, 10.78, 6.67], [6.66, 4.24, 6.56], [5.36, 6.45, 6.61], [0.29, 6.43, 6.69], [-0.94, 8.62, 6.64], [0.34, 2.07, 6.57], [1.57, 8.61, 6.67], [2.86, 2.07, 6.6], [1.57, 4.26, 6.61], [4.12, 5.75, 8.67], [5.4, 7.91, 8.75], [4.09, 10.03, 8.79], [2.88, 12.26, 8.57], [0.34, 3.54, 8.64], [-0.94, 5.71, 8.78], [5.36, 12.22, 8.67], [6.67, 5.71, 8.55], [1.58, 5.7, 8.77], [0.31, 7.9, 8.76], [1.58, 1.35, 8.63], [2.84, 7.86, 8.83], [1.59, 10.07, 8.67], [2.85, 3.58, 8.59], [5.46, 4.95, 10.54], [6.79, 7.05, 10.68], [5.47, 9.45, 10.92], [3.94, 11.44, 10.84], [1.68, 2.9, 10.68], [0.35, 4.89, 10.84], [-0.97, 7.26, 10.86], [5.31, 13.63, 10.64], [3.02, 5.1, 10.87], [1.48, 7.08, 10.91], [0.22, 9.49, 10.73], [4.31, 7.26, 10.93], [2.65, 9.27, 10.92], [1.56, 11.64, 10.55], [6.18, 7.84, 13.06], [5.21, 5.18, 13.04], [5.01, 12.17, 13.1], [4.0, 9.55, 13.15], [2.97, 6.91, 13.15], [1.94, 4.29, 13.1], [0.96, 1.59, 12.85], [1.71, 11.25, 13.05], [0.72, 8.61, 13.11], [-0.32, 6.03, 13.15], [0.26, 4.02, 15.51], [6.78, 5.61, 15.41], [-0.95, 8.24, 15.41], [5.58, 10.05, 15.45], [4.61, 7.39, 15.44], [3.62, 4.76, 15.41], [0.19, 10.9, 15.43], [3.33, 11.73, 15.41], [2.38, 9.11, 15.46], [1.34, 6.55, 15.46], [1.97, 4.34, 17.74], [0.95, 1.71, 17.78], [0.7, 8.73, 17.76], [-0.32, 6.09, 17.78], [6.26, 7.83, 17.78], [5.21, 5.21, 17.75], [1.74, 11.34, 17.76], [4.99, 12.24, 17.72], [3.99, 9.6, 17.79], [2.96, 6.98, 17.78], [0.84, 2.25, 14.7]]}, "notes_on_the_results": {"doubts": ["For N on a site, at the interface: it probably lies lower just beyond the searched zone, so it may not stay at the interface.", "For N as an interstitial, at the interface: it probably lies lower just beyond the searched zone, so it may not stay at the interface."]}, "run_times": ["search for forms and paths on the learned potential PET-MAD, 19 runs (108 to 139 atoms): 1 to 3,292 s each on 8 vCPUs (AMD EPYC, AMD EPYC 9755, Intel Xeon).", "search for forms and paths on the learned potential PET-MAD, 2 runs (138 to 139 atoms): 26 to 7,047 s each on 16 vCPUs (AMD EPYC, Intel Xeon 6975P-C).", "force constants on the learned potential PET-MAD, from which DFT's optimiser starts, 11 runs (138 to 139 atoms): 50 to 210 s each on 8 vCPUs (AMD EPYC, AMD EPYC 9755, Intel Xeon).", "r²SCAN relaxations of forms, paths and saddles in the DFT code, 17 runs (138 to 139 atoms): 15 to 484 s each on one H100.", "r²SCAN single point, with a search for lower electronic states, in the DFT code, 15 runs (108 to 139 atoms): 39 to 80 s each on one H100.", "PBEsol stresses of the perfect crystal, for its lattice, in the DFT code (1 atoms): 4 s on 16 vCPUs (AMD EPYC).", "PBEsol single point, with a search for lower electronic states, in the DFT code, 9 runs (108 to 139 atoms): 23 to 37 s each on one H100.", "RPBE stresses of the perfect crystal, for its lattice, in the DFT code (1 atoms): 5 s on 16 vCPUs (AMD EPYC).", "RPBE single point, with a search for lower electronic states, in the DFT code, 9 runs (108 to 139 atoms): 25 to 38 s each on one H100.", "r²SCAN single point, with a search for lower electronic states, in the DFT code, 2 runs (108 to 138 atoms): 481 to 1,938 s each on 16 vCPUs (AMD EPYC, Intel Xeon).", "PBEsol single point, with a search for lower electronic states, in the DFT code (138 atoms): 709 s on 16 vCPUs (AMD EPYC).", "RPBE single point, with a search for lower electronic states, in the DFT code (138 atoms): 2,408 s on 16 vCPUs (Intel Xeon Platinum 8375C).", "r²SCAN relaxations of forms, paths and saddles in the DFT code, 5 runs (108 to 109 atoms): 190 to 2,265 s each on 8 vCPUs (AMD EPYC 9755)."]}